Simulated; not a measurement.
{"material": "P6/mmm MgB₂(0001) on I4₁/amd TiO₂(112)", "family": "metals on semiconductors and insulators", "design": {"substrate": "TiO2 I4_1/amd", "film": "MgB2", "fit": 1}, "method": "One abrupt interface between two stoichiometric slabs in vacuum, at 0 K, with the film strained to the substrate. Indices are on the axes of each space group's standard setting. Each crystal was relaxed beforehand in r²SCAN+rVV10 in VASP. The learned potential PET-MAD ranked its faces and endings, and with D3 chose the arrangement, and but for magnetic metals and some other magnets set the film's thinning and inner displacements and each slab's far face, which DFT holds as they are. r²SCAN+rVV10 in our DFT code (PAW, 480 eV, dipole correction) relaxed up to 6 Å on each side of the interface, and the same atoms of each slab alone, for up to three pairs of endings. The values are those of the pair with the highest work of separation less the cost of its two cuts, which is the potential's less what the bare slabs gain in DFT. Band edges are those of the unstrained bulk crystals in HSE06, plus any spin–orbit shift from r²SCAN in VASP, lined up by the atoms' potentials in each slab's middle, and followed to the interface along any field there.", "check_against_measurements": {"summary": "The barriers were compared with published measurements on 249 pairs, whatever face was measured and with a pair's two barriers related by its measured gap, and were 0.45 eV off for electrons and 0.53 for holes (root mean square), with the largest misses on wide gaps. Their differences between two substrates under one metal beat predicting none, though for electrons only narrowly without the gaps of over 5 eV, but those between two metals on one substrate didn't: they were 0.44 eV off against 0.38, though 70% of those measured at 0.2 eV or more had the right sign. The works were compared with those of 62 pairs, mostly from liquid drops on ceramics or glass and then raised by 28% (the median by which the solid metals' calculated surface energies exceed their liquids' measured surface tensions), and were 0.76 J/m² too high on average, most of all on nitrides, SiC and diamond, and their differences were worse than predicting none (1.04 against 0.54 J/m²). The dipole is unchecked. Where two metals' barriers were calculated to differ by 0.65 eV or more, the measured difference was typically a third of that, so a ranking of metals is the calculation's, and may not hold in real contacts. The 25 electron barriers that were calculated at 0.6 eV or less, with 1.5 eV or more for holes, were 0.5 eV too low on average. About a fifth of the library was added after this comparison: most of its magnets, ordered alloys and semimetals, every crystal of over 24 atoms, and those with Pr, Nd or a noble gas. Eleven electron barriers with those metals, seven of them Cr's, were then 0.77 eV off, or 0.43 without Cr on BN, which was 2.2 eV too low. Three more were stopped unfinished.", "properties": {"electron barrier": {"bar": "missed, with an error in a change of substrate of 0.63 eV, against a bar of 0.40 and 1.31 for predicting no change", "least_change_taken_as_resolved": "0.65 eV"}, "hole barrier": {"bar": "missed, with an error in a change of substrate of 0.80 eV, against a bar of 0.40 and 1.71 for predicting no change", "least_change_taken_as_resolved": "0.8 eV"}}, "failed": {"a barrier's change between two metals on one substrate": "an error of 0.44 eV, against a bar of 0.40 and 0.38 for predicting no change", "work of separation": "an error in a change of 1.04 J/m², against a bar of 0.45 and 0.54 for predicting no change"}}, "known_limit": "Against measurements of liquid metals on crystals with a gap, this method's works of separation did worse than predicting no change. They are those of ideal, clean faces, and can be many times the measured ones, above all on diamond, SiC and nitrides. Our DFT code often warns that a k-mesh, which is shifted off Γ, lacks the crystal's symmetry. For 107 bulk crystals with that warning, the HSE06 gaps were within 0.1 eV of VASP's. Its effect on the slabs is untested.", "warnings": ["Nothing tests how far the two crystals would react in time, or whether this interface could be grown. Other faces, endings or oxygen contents can give very different values."], "caution": "Some of these results are doubtful; see the notes after them.", "substrate": {"formula": "TiO2", "space_group": "I4_1/amd", "lattice_lengths_A": [3.785, 3.785, 9.516], "face": "(112)", "cells_in_the_ending": 1, "outer_planes_before_relaxing": "O₂, Ti₂ at 1.0 Å, O₂ at 1.9 Å, O₂ at 2.3 Å", "on_the_relaxed_bare_face": "each element's outermost atom lies at a depth of 0.0 Å for O and 1.0 Å for Ti", "hse06_gap_eV": 3.59, "r2scan_rvv10_gap_without_spin_orbit_coupling_eV": 2.48, "spin_orbit_coupling_included": false, "bare_ionisation_energy_eV": 8.77, "bare_electron_affinity_eV": 5.17}, "film": {"formula": "MgB2", "space_group": "P6/mmm", "lattice_lengths_A": [3.068, 3.068, 3.491], "face": "(0001)", "cells_in_the_ending": 1, "outer_planes_before_relaxing": "B₂, Mg at 1.7 Å", "on_the_relaxed_bare_face": "each element's outermost atom lies at a depth of 0.0 Å for B and 1.7 Å for Mg", "note": "The lattice lengths are the unstrained crystal's, and the bare levels the strained film's.", "bare_work_function_eV": 5.52}, "fit": "10 cells of MgB₂(0001) on 3 of TiO₂(112), with [1-100] along [11-1], in 87.7 Å² and 264 atoms; the film is strained by +4.7% and +2.8% in the plane and −0.6% along its normal", "values": {"electron_barrier_eV": 0.22, "hole_barrier_eV": 3.37, "work_of_separation_J_per_m2": 1.75, "shortest_distance_across_A": 1.45, "interface_dipole_eV": 0.13}, "standard_errors": {"electron_barrier_eV": 0.2, "hole_barrier_eV": 0.2, "interface_dipole_eV": 0.68, "shortest_distance_across_A": 0.29}, "definitions": {"electron_barrier_eV": "The substrate's conduction edge less the Fermi level.", "hole_barrier_eV": "The Fermi level less the substrate's valence edge.", "work_of_separation_J_per_m2": "The energy to part the interface into two relaxed slabs, with the film still strained.", "shortest_distance_across_A": "The shortest distance between an atom of the substrate and one of the film.", "interface_dipole_eV": "How far joining raises the film's levels against the substrate's, from where a common vacuum level puts them.", "standard_errors": "Rough allowances for tied endings, a field in a slab, charge in r²SCAN's bands or a semimetal's gap on the k-mesh. They aren't statistical, and leave out the method's own error."}, "search": ["the learned potential PET-MAD, with D3's dispersion, relaxed 32 placings of 2 pairs of endings, and has a work of separation of 2.08 J/m² for this one", "TiO₂ ends, before relaxing and in one cell of its face, in O₂, Ti₂ at 1.0 Å, O₂ at 1.9 Å, O₂ at 2.3 Å", "MgB₂ ends, before relaxing and in one cell of its face, in B₂, Mg at 1.7 Å"], "other_endings": ["in the same DFT with MgB₂ ending in Mg, B₂ at 1.7 Å, which ranks 0.04 J/m² behind: electron barrier 0.14 eV, hole barrier 3.45 eV, dipole −1.18 eV and work of separation 1.75 J/m², with a bare work function of 4.14 eV for MgB₂ and Mg–O nearest across (its joined cell's furthest atom, of O, moved 0.97 Å; less sure, for charge in r²SCAN's own bands)", "another pair of endings ties with the first, in this ranking or in the potential's alone, so its values could have come first"], "bonding": "shortest distance across 1.45 Å (B–O, the film's atom first); contacts within 1.17 times their covalent radii and 0.7 Å of both atoms' shortest: B–O 13.7 per nm² at 1.45–1.56 Å, B–Ti 13.7 per nm² at 2.17–2.85 Å", "structure": {"cell_A": [[0.0, 5.459, 0.0], [-16.06, 0.0, 0.0], [0.0, 0.0, 44.8]], "symbols": "O O Ti Ti O O O O Ti Ti O O O O Ti Ti O O O O Ti Ti O O O O Ti Ti O O O O Ti Ti O O O O Ti Ti O O O O Ti Ti O O O O Ti Ti O O O O Ti Ti O O O O Ti Ti O O O O Ti Ti O O O O Ti Ti O O O O Ti Ti O O O O Ti Ti O O O O Ti Ti O O O O Ti Ti O O O O Ti Ti O O O O Ti Ti O O O O Ti Ti O O O O Ti Ti O O O O Ti Ti O O O O Ti Ti O O O O Ti Ti O O Mg B B Mg B B Mg B B Mg B B Mg B B Mg B B Mg B B Mg B B Mg B B Mg B B Mg B B Mg B B Mg B B Mg B B Mg B B Mg B B Mg B B Mg B B Mg B B Mg B B Mg B B Mg B B Mg B B Mg B B Mg B B Mg B B Mg B B Mg B B Mg B B Mg B B Mg B B Mg B B Mg B B Mg B B Mg B B Mg B B Mg B B Mg B B Mg B B Mg B B", "substrate_atoms": 144, "positions_from_the_learned_potential_A": [[-6.62, 4.95, 6.84], [-5.43, 2.22, 6.84], [-6.48, 1.0, 7.83], [-5.57, 3.73, 7.82], [-5.29, 0.15, 8.82], [-6.76, 2.88, 8.82], [-9.37, 3.52, 9.08], [-8.03, 0.79, 9.08], [-9.29, 5.18, 10.1], [-8.11, 2.45, 10.11], [-8.02, 4.19, 11.07], [-9.38, 1.46, 11.07], [-6.72, 2.12, 11.46], [-5.33, 4.85, 11.46], [-6.69, 3.83, 12.42], [-5.35, 1.1, 12.42], [-5.35, 2.83, 13.39], [-6.69, 0.1, 13.39], [-9.37, 0.79, 13.78], [-8.03, 3.52, 13.78], [-9.37, 2.52, 14.75], [-8.03, 5.25, 14.75], [-8.03, 1.52, 15.72], [-9.37, 4.25, 15.72], [-6.69, 4.94, 16.11], [-5.35, 2.21, 16.11], [-6.69, 1.21, 17.08], [-5.35, 3.94, 17.08], [-5.35, 0.21, 18.06], [-6.69, 2.94, 18.06], [-9.37, 3.62, 18.44], [-8.03, 0.9, 18.44], [-9.37, 5.35, 19.42], [-8.03, 2.62, 19.42], [-8.04, 4.34, 20.43], [-9.36, 1.61, 20.43], [-6.71, 2.3, 20.83], [-5.39, 5.03, 20.79], [-6.74, 4.06, 21.79], [-5.35, 1.31, 21.73], [-5.47, 3.01, 22.81], [-6.49, 0.23, 22.86], [-9.22, 1.14, 23.2], [-8.17, 3.88, 23.2], [-9.5, 2.79, 24.15], [-7.85, 0.06, 24.17], [-7.15, 1.83, 25.0], [-10.28, 4.53, 25.01], [-1.26, 4.95, 6.84], [-0.08, 2.22, 6.84], [-1.13, 1.0, 7.83], [-0.22, 3.73, 7.82], [-15.99, 0.15, 8.82], [-1.41, 2.88, 8.82], [-4.02, 3.52, 9.08], [-2.67, 0.79, 9.08], [-3.93, 5.18, 10.1], [-2.76, 2.45, 10.11], [-2.67, 4.19, 11.07], [-4.03, 1.46, 11.07], [-1.36, 2.12, 11.46], [-16.04, 4.85, 11.46], [-1.34, 3.83, 12.42], [-0.0, 1.1, 12.42], [-0.0, 2.83, 13.39], [-1.34, 0.1, 13.39], [-4.01, 0.79, 13.78], [-2.68, 3.52, 13.78], [-4.01, 2.52, 14.75], [-2.68, 5.25, 14.75], [-2.68, 1.52, 15.72], [-4.01, 4.25, 15.72], [-1.34, 4.94, 16.11], [-0.0, 2.21, 16.11], [-1.34, 1.21, 17.08], [0.0, 3.94, 17.08], [-0.0, 0.21, 18.06], [-1.34, 2.94, 18.06], [-4.01, 3.62, 18.44], [-2.68, 0.9, 18.44], [-4.01, 5.35, 19.42], [-2.68, 2.62, 19.42], [-2.69, 4.36, 20.39], [-4.02, 1.62, 20.41], [-1.34, 2.32, 20.77], [-0.01, 5.05, 20.77], [-1.37, 4.07, 21.72], [-16.04, 1.33, 21.71], [-0.2, 3.02, 22.8], [-1.15, 0.29, 22.8], [-3.9, 1.08, 23.09], [-2.76, 3.88, 23.04], [-4.05, 2.75, 23.99], [-2.55, 0.06, 24.01], [-2.32, 2.08, 25.0], [-3.96, 4.47, 25.17], [-11.97, 4.95, 6.84], [-10.78, 2.22, 6.84], [-11.83, 1.0, 7.83], [-10.92, 3.73, 7.82], [-10.64, 0.15, 8.82], [-12.11, 2.88, 8.82], [-14.73, 3.52, 9.08], [-13.38, 0.79, 9.08], [-14.64, 5.18, 10.1], [-13.47, 2.45, 10.11], [-13.37, 4.19, 11.07], [-14.73, 1.46, 11.07], [-12.07, 2.12, 11.46], [-10.68, 4.85, 11.46], [-12.04, 3.83, 12.42], [-10.71, 1.1, 12.42], [-10.71, 2.83, 13.39], [-12.04, 0.1, 13.39], [-14.72, 0.79, 13.78], [-13.38, 3.52, 13.78], [-14.72, 2.52, 14.75], [-13.38, 5.25, 14.75], [-13.38, 1.52, 15.72], [-14.72, 4.25, 15.72], [-12.04, 4.94, 16.11], [-10.71, 2.21, 16.11], [-12.04, 1.21, 17.08], [-10.71, 3.94, 17.08], [-10.71, 0.21, 18.06], [-12.04, 2.94, 18.06], [-14.72, 3.62, 18.44], [-13.38, 0.9, 18.44], [-14.72, 5.35, 19.42], [-13.38, 2.62, 19.42], [-13.38, 4.35, 20.41], [-14.72, 1.64, 20.38], [-12.01, 2.3, 20.8], [-10.69, 5.02, 20.83], [-12.05, 4.03, 21.73], [-10.65, 1.32, 21.81], [-10.89, 2.96, 22.86], [-11.94, 0.28, 22.82], [-14.64, 1.15, 23.03], [-13.5, 3.81, 23.09], [-14.85, 2.79, 24.0], [-13.36, 0.01, 24.0], [-13.46, 1.73, 25.17], [-15.1, 4.81, 25.0], [-15.94, 3.28, 37.96], [-15.94, 5.1, 36.39], [-1.48, 4.18, 36.39], [-15.94, 3.28, 34.65], [-15.94, 5.1, 32.97], [-1.48, 4.18, 32.97], [-15.94, 3.27, 31.24], [-15.93, 5.12, 29.51], [-1.49, 4.2, 29.52], [-15.96, 3.31, 27.87], [-0.14, 0.05, 25.71], [-1.46, 4.47, 26.01], [-3.09, 3.28, 37.96], [-3.09, 5.1, 36.39], [-4.69, 4.18, 36.39], [-3.09, 3.28, 34.65], [-3.09, 5.1, 32.97], [-4.7, 4.18, 32.97], [-3.09, 3.27, 31.24], [-3.09, 5.11, 29.53], [-4.7, 4.17, 29.52], [-3.11, 3.3, 27.83], [-2.98, 5.2, 26.11], [-5.1, 3.9, 25.87], [-1.48, 0.55, 37.96], [-1.48, 2.37, 36.39], [-3.09, 1.45, 36.39], [-1.48, 0.55, 34.65], [-1.48, 2.37, 32.97], [-3.09, 1.45, 32.97], [-1.48, 0.54, 31.24], [-1.49, 2.39, 29.51], [-3.09, 1.46, 29.52], [-1.46, 0.58, 27.87], [-1.23, 2.78, 25.72], [-3.32, 1.43, 25.93], [-6.3, 3.28, 37.96], [-6.3, 5.1, 36.39], [-7.91, 4.18, 36.39], [-6.3, 3.28, 34.65], [-6.3, 5.1, 32.97], [-7.91, 4.18, 32.97], [-6.3, 3.27, 31.24], [-6.31, 5.09, 29.54], [-7.91, 4.17, 29.56], [-6.35, 3.26, 27.87], [-6.43, 4.93, 26.08], [-7.95, 4.15, 26.15], [-4.7, 0.55, 37.96], [-4.7, 2.37, 36.39], [-6.3, 1.45, 36.39], [-4.7, 0.55, 34.65], [-4.7, 2.37, 32.97], [-6.3, 1.45, 32.97], [-4.7, 0.54, 31.24], [-4.7, 2.37, 29.53], [-6.31, 1.44, 29.53], [-4.73, 0.54, 27.87], [-4.83, 2.22, 26.08], [-6.17, 1.15, 25.83], [-9.51, 3.28, 37.96], [-9.51, 5.1, 36.39], [-11.12, 4.18, 36.39], [-9.51, 3.28, 34.65], [-9.51, 5.1, 32.97], [-11.12, 4.18, 32.97], [-9.51, 3.27, 31.24], [-9.51, 5.09, 29.55], [-11.11, 4.17, 29.53], [-9.5, 3.24, 27.86], [-9.33, 5.15, 25.99], [-11.26, 3.87, 25.84], [-7.91, 0.55, 37.96], [-7.91, 2.37, 36.39], [-9.51, 1.45, 36.39], [-7.91, 0.55, 34.65], [-7.91, 2.37, 32.97], [-9.51, 1.45, 32.97], [-7.91, 0.54, 31.24], [-7.92, 2.36, 29.55], [-9.51, 1.44, 29.56], [-7.92, 0.51, 27.86], [-8.1, 2.42, 26.01], [-9.47, 1.42, 26.15], [-12.73, 3.28, 37.96], [-12.73, 5.1, 36.39], [-14.33, 4.18, 36.39], [-12.73, 3.28, 34.65], [-12.73, 5.1, 32.97], [-14.33, 4.18, 32.97], [-12.73, 3.27, 31.24], [-12.72, 5.1, 29.53], [-14.32, 4.19, 29.52], [-12.69, 3.27, 27.87], [-12.59, 4.95, 26.09], [-14.1, 4.16, 25.93], [-11.12, 0.55, 37.96], [-11.12, 2.37, 36.39], [-12.72, 1.45, 36.39], [-11.12, 0.55, 34.65], [-11.12, 2.37, 32.97], [-12.72, 1.45, 32.97], [-11.12, 0.54, 31.24], [-11.11, 2.36, 29.54], [-12.72, 1.44, 29.52], [-11.07, 0.53, 27.88], [-11.0, 2.19, 26.09], [-12.32, 1.16, 25.88], [-14.33, 0.55, 37.96], [-14.33, 2.37, 36.39], [-15.94, 1.45, 36.39], [-14.33, 0.55, 34.65], [-14.33, 2.37, 32.97], [-15.94, 1.45, 32.97], [-14.33, 0.54, 31.24], [-14.33, 2.38, 29.52], [-15.93, 1.47, 29.52], [-14.31, 0.57, 27.83], [-14.44, 2.47, 26.1], [-15.97, 1.74, 26.0]], "relaxed_positions_A": [[-6.62, 4.95, 6.84], [-5.43, 2.22, 6.84], [-6.48, 1.0, 7.83], [-5.57, 3.73, 7.82], [-5.29, 0.15, 8.82], [-6.76, 2.88, 8.82], [-9.37, 3.52, 9.08], [-8.03, 0.79, 9.08], [-9.29, 5.18, 10.1], [-8.11, 2.45, 10.11], [-8.02, 4.19, 11.07], [-9.38, 1.46, 11.07], [-6.72, 2.12, 11.46], [-5.33, 4.85, 11.46], [-6.69, 3.83, 12.42], [-5.35, 1.1, 12.42], [-5.35, 2.83, 13.39], [-6.69, 0.1, 13.39], [-9.37, 0.79, 13.78], [-8.03, 3.52, 13.78], [-9.37, 2.52, 14.75], [-8.03, 5.25, 14.75], [-8.03, 1.52, 15.72], [-9.37, 4.25, 15.72], [-6.69, 4.94, 16.11], [-5.35, 2.21, 16.11], [-6.69, 1.21, 17.08], [-5.35, 3.94, 17.08], [-5.35, 0.21, 18.06], [-6.69, 2.94, 18.06], [-9.37, 3.62, 18.44], [-8.03, 0.9, 18.44], [-9.37, 5.35, 19.42], [-8.03, 2.62, 19.42], [-8.04, 4.35, 20.42], [-9.36, 1.62, 20.42], [-6.71, 2.3, 20.84], [-5.39, 5.05, 20.8], [-6.74, 4.07, 21.79], [-5.34, 1.31, 21.73], [-5.46, 3.02, 22.83], [-6.48, 0.23, 22.88], [-9.21, 1.2, 23.18], [-8.19, 3.93, 23.18], [-9.49, 2.85, 24.13], [-7.89, 0.12, 24.13], [-7.12, 1.82, 24.99], [-10.3, 4.53, 25.0], [-1.26, 4.95, 6.84], [-0.08, 2.22, 6.84], [-1.13, 1.0, 7.83], [-0.22, 3.73, 7.82], [-15.99, 0.15, 8.82], [-1.41, 2.88, 8.82], [-4.02, 3.52, 9.08], [-2.67, 0.79, 9.08], [-3.93, 5.18, 10.1], [-2.76, 2.45, 10.11], [-2.67, 4.19, 11.07], [-4.03, 1.46, 11.07], [-1.36, 2.12, 11.46], [-16.04, 4.85, 11.46], [-1.34, 3.83, 12.42], [0.0, 1.1, 12.42], [0.0, 2.83, 13.39], [-1.34, 0.1, 13.39], [-4.01, 0.79, 13.78], [-2.68, 3.52, 13.78], [-4.01, 2.52, 14.75], [-2.68, 5.25, 14.75], [-2.68, 1.52, 15.72], [-4.01, 4.25, 15.72], [-1.34, 4.94, 16.11], [0.0, 2.21, 16.11], [-1.34, 1.21, 17.08], [0.0, 3.94, 17.08], [0.0, 0.21, 18.06], [-1.34, 2.94, 18.06], [-4.01, 3.62, 18.44], [-2.68, 0.9, 18.44], [-4.01, 5.35, 19.42], [-2.68, 2.62, 19.42], [-2.69, 4.36, 20.39], [-4.02, 1.62, 20.4], [-1.34, 2.31, 20.76], [0.01, 5.04, 20.76], [-1.34, 4.06, 21.7], [-16.06, 1.33, 21.7], [-0.14, 3.02, 22.75], [-1.2, 0.3, 22.75], [-3.88, 1.09, 23.1], [-2.7, 3.83, 23.07], [-4.03, 2.75, 23.99], [-2.58, 0.03, 24.01], [-2.32, 2.01, 25.05], [-4.02, 4.48, 25.05], [-11.97, 4.95, 6.84], [-10.78, 2.22, 6.84], [-11.83, 1.0, 7.83], [-10.92, 3.73, 7.82], [-10.64, 0.15, 8.82], [-12.11, 2.88, 8.82], [-14.73, 3.52, 9.08], [-13.38, 0.79, 9.08], [-14.64, 5.18, 10.1], [-13.47, 2.45, 10.11], [-13.37, 4.19, 11.07], [-14.73, 1.46, 11.07], [-12.07, 2.12, 11.46], [-10.68, 4.85, 11.46], [-12.04, 3.83, 12.42], [-10.71, 1.1, 12.42], [-10.71, 2.83, 13.39], [-12.04, 0.1, 13.39], [-14.72, 0.79, 13.78], [-13.38, 3.52, 13.78], [-14.72, 2.52, 14.75], [-13.38, 5.25, 14.75], [-13.38, 1.52, 15.72], [-14.72, 4.25, 15.72], [-12.04, 4.94, 16.11], [-10.71, 2.21, 16.11], [-12.04, 1.21, 17.08], [-10.71, 3.94, 17.08], [-10.71, 0.21, 18.06], [-12.04, 2.94, 18.06], [-14.72, 3.62, 18.44], [-13.38, 0.9, 18.44], [-14.72, 5.35, 19.42], [-13.38, 2.62, 19.42], [-13.38, 4.35, 20.41], [-14.71, 1.63, 20.39], [-12.01, 2.31, 20.8], [-10.69, 5.03, 20.85], [-12.05, 4.04, 21.73], [-10.66, 1.33, 21.8], [-10.91, 2.97, 22.87], [-11.94, 0.29, 22.83], [-14.7, 1.1, 23.07], [-13.52, 3.82, 23.1], [-14.83, 2.76, 24.01], [-13.37, 0.02, 23.99], [-13.39, 1.75, 25.05], [-15.09, 4.74, 25.05], [-15.94, 3.28, 38.06], [-15.94, 5.1, 36.49], [-1.48, 4.18, 36.48], [-15.94, 3.28, 34.74], [-15.94, 5.1, 33.07], [-1.48, 4.18, 33.07], [-15.94, 3.27, 31.33], [-15.93, 5.11, 29.56], [-1.48, 4.17, 29.56], [-15.97, 3.27, 27.89], [-0.16, 0.02, 25.7], [-1.48, 4.43, 25.99], [-3.09, 3.28, 38.06], [-3.09, 5.1, 36.49], [-4.69, 4.18, 36.48], [-3.09, 3.28, 34.74], [-3.09, 5.1, 33.07], [-4.69, 4.18, 33.07], [-3.09, 3.27, 31.33], [-3.1, 5.12, 29.57], [-4.69, 4.17, 29.58], [-3.13, 3.31, 27.89], [-3.07, 5.14, 26.09], [-5.06, 3.96, 25.93], [-1.48, 0.55, 38.06], [-1.48, 2.37, 36.49], [-3.09, 1.45, 36.48], [-1.48, 0.55, 34.74], [-1.48, 2.37, 33.07], [-3.09, 1.45, 33.07], [-1.48, 0.54, 31.33], [-1.5, 2.38, 29.55], [-3.08, 1.44, 29.56], [-1.44, 0.54, 27.89], [-1.2, 2.75, 25.7], [-3.36, 1.41, 25.94], [-6.3, 3.28, 38.06], [-6.3, 5.1, 36.49], [-7.91, 4.18, 36.48], [-6.3, 3.28, 34.74], [-6.3, 5.1, 33.07], [-7.91, 4.18, 33.07], [-6.3, 3.27, 31.33], [-6.32, 5.11, 29.59], [-7.9, 4.16, 29.6], [-6.33, 3.28, 27.9], [-6.43, 4.96, 26.12], [-7.95, 4.15, 26.12], [-4.7, 0.55, 38.06], [-4.7, 2.37, 36.49], [-6.3, 1.45, 36.48], [-4.7, 0.55, 34.74], [-4.69, 2.37, 33.07], [-6.3, 1.45, 33.07], [-4.69, 0.54, 31.33], [-4.71, 2.39, 29.58], [-6.3, 1.44, 29.58], [-4.73, 0.54, 27.89], [-4.8, 2.25, 26.14], [-6.16, 1.18, 25.88], [-9.51, 3.28, 38.06], [-9.51, 5.1, 36.49], [-11.12, 4.18, 36.48], [-9.51, 3.28, 34.74], [-9.51, 5.1, 33.07], [-11.12, 4.18, 33.07], [-9.51, 3.27, 31.33], [-9.52, 5.12, 29.59], [-11.11, 4.17, 29.58], [-9.49, 3.24, 27.9], [-9.33, 5.15, 25.96], [-11.26, 3.9, 25.89], [-7.91, 0.55, 38.06], [-7.91, 2.37, 36.49], [-9.51, 1.45, 36.48], [-7.91, 0.55, 34.74], [-7.91, 2.37, 33.07], [-9.51, 1.45, 33.07], [-7.91, 0.54, 31.33], [-7.91, 2.39, 29.59], [-9.51, 1.44, 29.6], [-7.93, 0.51, 27.89], [-8.08, 2.42, 25.97], [-9.47, 1.42, 26.12], [-12.73, 3.28, 38.06], [-12.73, 5.1, 36.49], [-14.33, 4.18, 36.48], [-12.73, 3.28, 34.74], [-12.72, 5.1, 33.07], [-14.33, 4.18, 33.07], [-12.72, 3.27, 31.33], [-12.72, 5.12, 29.58], [-14.33, 4.17, 29.56], [-12.69, 3.27, 27.9], [-12.61, 4.98, 26.14], [-14.05, 4.13, 25.94], [-11.12, 0.55, 38.06], [-11.12, 2.37, 36.49], [-12.72, 1.45, 36.48], [-11.12, 0.55, 34.74], [-11.12, 2.37, 33.07], [-12.72, 1.45, 33.07], [-11.12, 0.54, 31.33], [-11.11, 2.38, 29.59], [-12.72, 1.44, 29.58], [-11.09, 0.54, 27.91], [-10.99, 2.23, 26.13], [-12.36, 1.22, 25.93], [-14.33, 0.55, 38.06], [-14.33, 2.37, 36.49], [-15.94, 1.45, 36.48], [-14.33, 0.55, 34.74], [-14.33, 2.37, 33.07], [-15.94, 1.45, 33.07], [-14.33, 0.54, 31.33], [-14.33, 2.39, 29.58], [-15.93, 1.44, 29.56], [-14.29, 0.58, 27.9], [-14.35, 2.41, 26.09], [-15.93, 1.7, 25.99]], "largest_force_eV_per_A": 0.055}, "notes_on_the_results": {"warnings": ["The Fermi level has reached r²SCAN's own conduction band, whose carriers hold it back, so the barriers are less sure. The edges are read just behind the relaxed atoms.", "The crystals have begun to react or mix, and the values include that. These atoms have lost at least half of their shortest bonds to their own crystal, and are bonded to the other: 2 O of TiO₂ (from Ti to B).", "Alone, the slab of MgB₂ has rearranged, moving an atom of B by 2.5 Å. Its bare levels are that slab's, and the work is measured against it."]}, "run_times": ["structure search with the learned potential PET-MAD and D3 (264 atoms): 590 s on 16 vCPUs (Intel Xeon).", "r²SCAN+rVV10 potentials and edges of a bulk crystal in our DFT code (6 atoms): 7 s on 16 vCPUs (Intel Xeon).", "HSE06 band edges of a bulk crystal in our DFT code (6 atoms): 8 s on 16 vCPUs (AMD EPYC).", "r²SCAN+rVV10 relaxation of a slab in our DFT code, 5 runs (120 to 264 atoms): 80 to 1,197 s each on 16 vCPUs (AMD EPYC, Intel Xeon).", "r²SCAN+rVV10 single point of a slab in our DFT code, 5 runs (120 to 264 atoms): 81 to 530 s each on 16 vCPUs (AMD EPYC, Intel Xeon)."]}